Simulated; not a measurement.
{"material": "P6₃/mmc WSe₂(0001) on Imma MgB₇(011)", "family": "junctions of semiconductors and insulators", "design": {"substrate": "MgB7", "film": "WSe2", "fit": 1}, "method": "One abrupt interface between two stoichiometric slabs in vacuum, at 0 K, with the film strained to the substrate. Indices are on the axes of each space group's standard setting. Each crystal was relaxed beforehand in r²SCAN+rVV10 in VASP. The learned potential PET-MAD ranked its faces and endings, and with D3 chose the arrangement, and but for magnetic metals and some other magnets set the film's thinning and inner displacements and each slab's far face, which DFT holds as they are. r²SCAN+rVV10 in our DFT code (PAW, 480 eV, dipole correction) relaxed up to 6 Å on each side of the interface, and the same atoms of each slab alone, for up to three pairs of endings. The values are those of the pair with the highest work of separation less the cost of its two cuts, which is the potential's less what the bare slabs gain in DFT. Band edges are those of the unstrained bulk crystals in HSE06, plus any spin–orbit shift from r²SCAN in VASP, lined up by the atoms' potentials in each slab's middle, and followed to the interface along any field there.", "check_against_measurements": {"summary": "The valence offsets were compared with published measurements on 103 pairs, whatever face was measured, and the conduction offsets on 40, many of them derived from measured gaps. They were 0.91 and 0.93 eV off (root mean square). Half of the valence offsets were within 0.38 eV, but 19 missed by over 1 eV, and the worst by 3.9 eV. Sorted afterwards, those with a face that is said to be made neutral by a partly filled plane, or with a warning of a field, did no better than predicting no change, and those with a gap of over 6 eV were about 1.2 eV off. The work and the dipole are unchecked. About a fifth of the library was added after this comparison: most of its magnets, ordered alloys and semimetals, every crystal of over 24 atoms, and those with Pr, Nd or a noble gas.", "properties": {"valence offset": {"bar": "missed, with a mean error in a change of 0.92 eV, against a bar of 0.35 and 1.76 for predicting no change", "least_change_taken_as_resolved": "0.95 eV"}, "conduction offset": {"bar": "missed, with a mean error in a change of 0.70 eV, against a bar of 0.35 and 1.42 for predicting no change", "least_change_taken_as_resolved": "0.95 eV"}}}, "known_limit": "Our DFT code often warns that a k-mesh, which is shifted off Γ, lacks the crystal's symmetry. For 107 bulk crystals with that warning, the HSE06 gaps were within 0.1 eV of VASP's. Its effect on the slabs is untested.", "warnings": ["Only those faces of MgB₇ that have small cells were tried, so it may have one of lower energy.", "Nothing tests how far the two crystals would react in time, or whether this interface could be grown. Other faces, endings or oxygen contents can give very different values."], "caution": "Some of these results are doubtful; see the notes after them.", "substrate": {"formula": "MgB7", "space_group": "Imma", "lattice_lengths_A": [5.954, 10.416, 8.092], "face": "(011)", "cells_in_the_ending": 1, "outer_planes_before_relaxing": "MgB₅, B₄ at 1.1 Å, B at 1.3 Å, B at 2.0 Å", "on_the_relaxed_bare_face": "each element's outermost atom lies at a depth of 0.0 Å for B and 0.2 Å for Mg", "hse06_gap_eV": 2.15, "r2scan_rvv10_gap_without_spin_orbit_coupling_eV": 1.67, "spin_orbit_coupling_included": false, "bare_ionisation_energy_eV": 5.93, "bare_electron_affinity_eV": 3.78}, "film": {"formula": "WSe2", "space_group": "P6_3/mmc", "lattice_lengths_A": [3.299, 3.299, 13.083], "face": "(0001)", "cells_in_the_ending": 1, "outer_planes_before_relaxing": "Se, W at 1.7 Å", "on_the_relaxed_bare_face": "each element's outermost atom lies at a depth of 0.0 Å for Se and 1.6 Å for W", "note": "The lattice lengths are the unstrained crystal's, and the bare levels the strained film's.", "hse06_gap_eV": 1.42, "r2scan_rvv10_gap_without_spin_orbit_coupling_eV": 1.12, "spin_orbit_coupling_included": true, "bare_ionisation_energy_eV": 5.21, "bare_electron_affinity_eV": 3.8}, "fit": "8 cells of WSe₂(0001) on 2 of MgB₇(011), with [1-100] along [100], in 78.5 Å² and 288 atoms; the film is strained by +4.2% and −0.1% in the plane and −0.6% along its normal", "values": {"valence_offset_eV": 0.07, "conduction_offset_eV": -0.66, "work_of_separation_J_per_m2": 0.61, "shortest_distance_across_A": 2.27, "interface_dipole_eV": -0.64, "alignment": "between types I and II, as the two valence edges are nearly level"}, "standard_errors": {}, "definitions": {"valence_offset_eV": "The film's valence edge less the substrate's.", "conduction_offset_eV": "The film's conduction edge less the substrate's.", "work_of_separation_J_per_m2": "The energy to part the interface into two relaxed slabs, with the film still strained.", "shortest_distance_across_A": "The shortest distance between an atom of the substrate and one of the film.", "interface_dipole_eV": "How far joining raises the film's levels against the substrate's, from where a common vacuum level puts them."}, "search": ["the learned potential PET-MAD, with D3's dispersion, relaxed 32 placings, and has a work of separation of 0.68 J/m² for this one", "MgB₇ ends, before relaxing and in one cell of its face, in MgB₅, B₄ at 1.1 Å, B at 1.3 Å, B at 2.0 Å", "WSe₂ ends, before relaxing and in one cell of its face, in Se, W at 1.7 Å"], "other_endings": [], "bonding": "shortest distance across 2.27 Å (Se–B, the film's atom first); contacts within 1.17 times their covalent radii and 0.7 Å of both atoms' shortest: Se–B 2.5 per nm² at 2.27 Å, Se–Mg 2.5 per nm² at 2.76–2.81 Å", "structure": {"cell_A": [[5.954, 0.0, 0.0], [0.0, 13.19, 0.0], [0.0, 0.0, 56.0]], "symbols": "B B Mg B B B B B B B B B B B B Mg Mg B B B B B B B B B B B B Mg B B B B Mg B B B B B B B B B B B B Mg Mg B B B B B B B B B B B B Mg B B B B Mg B B B B B B B B B B B B Mg Mg B B B B B B B B B B B B Mg B B B B Mg B B B B B B B B B B B B Mg Mg B B B B B B B B B B B B Mg B B B B Mg B B B B B B B B B B B B Mg Mg B B B B B B B B B B B B Mg B B B B Mg B B B B B B B B B B B B Mg Mg B B B B B B B B B B B B Mg B B Se W Se Se W Se Se W Se Se W Se Se W Se Se W Se Se W Se Se W Se Se W Se Se W Se Se W Se Se W Se Se W Se Se W Se Se W Se Se W Se Se W Se Se W Se Se W Se Se W Se Se W Se Se W Se Se W Se Se W Se Se W Se Se W Se Se W Se Se W Se Se W Se Se W Se Se W Se Se W Se", "substrate_atoms": 192, "positions_from_the_learned_potential_A": [[3.83, 2.18, 6.52], [2.13, 2.18, 6.53], [3.0, 4.42, 6.67], [1.6, 0.4, 6.57], [4.36, 0.41, 6.58], [5.95, 5.99, 6.82], [0.0, 0.29, 7.11], [2.98, 1.0, 7.45], [0.91, 2.99, 7.5], [5.04, 2.99, 7.5], [0.0, 4.53, 7.74], [5.95, 1.72, 8.32], [1.45, 4.09, 8.78], [4.51, 4.1, 8.78], [2.98, 4.87, 8.92], [4.44, 6.51, 8.87], [1.51, 6.5, 8.87], [2.98, 1.47, 9.22], [4.49, 2.37, 9.17], [1.47, 2.37, 9.17], [0.0, 4.81, 9.59], [0.0, 1.98, 10.16], [5.04, 3.52, 10.44], [0.92, 3.52, 10.43], [2.98, 5.56, 10.52], [5.95, 6.39, 10.48], [0.0, 0.64, 11.25], [4.45, 6.16, 11.37], [1.51, 6.16, 11.37], [2.98, 1.88, 11.43], [2.05, 4.41, 11.52], [3.9, 4.41, 11.52], [0.93, 0.48, 12.79], [5.03, 0.48, 12.79], [0.0, 3.01, 12.89], [1.51, 5.32, 12.94], [4.45, 5.32, 12.94], [2.98, 4.25, 13.06], [0.0, 5.15, 13.8], [2.98, 5.94, 13.81], [3.9, 1.35, 13.9], [2.05, 1.35, 13.9], [2.98, 2.88, 14.13], [2.98, 0.07, 14.75], [4.45, 2.5, 15.14], [1.51, 2.5, 15.14], [0.0, 3.37, 15.18], [1.49, 4.93, 15.35], [4.47, 4.93, 15.35], [2.98, 6.49, 15.52], [1.51, 0.77, 15.57], [4.45, 0.77, 15.57], [2.98, 3.19, 15.95], [2.98, 0.38, 16.57], [2.05, 1.92, 16.81], [3.9, 1.92, 16.81], [0.0, 3.92, 16.89], [2.98, 4.71, 16.9], [0.0, 5.6, 17.64], [1.47, 4.53, 17.76], [4.48, 4.53, 17.76], [0.0, 0.25, 17.82], [5.03, 2.78, 17.91], [0.93, 2.78, 17.91], [0.93, 5.45, 19.18], [5.03, 5.45, 19.18], [2.98, 1.38, 19.28], [4.48, 3.69, 19.33], [1.47, 3.69, 19.33], [0.0, 2.62, 19.45], [2.97, 3.5, 20.2], [0.0, 4.31, 20.2], [3.91, 6.33, 20.27], [2.06, 6.32, 20.26], [5.95, 1.27, 20.52], [2.98, 5.05, 21.12], [1.46, 0.87, 21.52], [4.49, 0.89, 21.54], [2.97, 1.74, 21.55], [4.5, 3.31, 21.73], [1.51, 3.34, 21.8], [0.01, 4.9, 21.88], [1.52, 5.74, 21.92], [4.44, 5.75, 21.94], [0.01, 1.56, 22.35], [2.97, 5.35, 22.96], [5.07, 0.31, 23.2], [0.93, 0.29, 23.16], [3.03, 2.32, 23.31], [0.02, 3.08, 23.4], [3.03, 3.92, 23.88], [4.41, 2.98, 24.04], [1.59, 2.89, 24.2], [5.7, 5.39, 24.08], [2.12, 1.11, 24.09], [3.89, 1.13, 24.23], [0.85, 8.77, 6.52], [5.11, 8.77, 6.53], [0.02, 11.01, 6.67], [4.58, 7.0, 6.57], [1.38, 7.01, 6.58], [2.98, 12.58, 6.82], [2.98, 6.88, 7.11], [0.0, 7.6, 7.45], [3.89, 9.58, 7.5], [2.07, 9.58, 7.5], [2.98, 11.12, 7.74], [2.98, 8.31, 8.32], [4.43, 10.69, 8.78], [1.53, 10.69, 8.78], [0.0, 11.46, 8.92], [1.46, 13.1, 8.87], [4.49, 13.1, 8.87], [0.0, 8.07, 9.22], [1.51, 8.96, 9.17], [4.44, 8.96, 9.17], [2.98, 11.4, 9.59], [2.98, 8.57, 10.16], [2.06, 10.12, 10.44], [3.9, 10.12, 10.43], [5.95, 12.15, 10.52], [2.98, 12.98, 10.48], [2.98, 7.23, 11.25], [1.47, 12.76, 11.37], [4.48, 12.76, 11.37], [0.0, 8.47, 11.43], [5.03, 11.0, 11.52], [0.93, 11.0, 11.52], [3.9, 7.08, 12.79], [2.05, 7.08, 12.79], [2.98, 9.61, 12.89], [4.48, 11.92, 12.94], [1.47, 11.92, 12.94], [0.0, 10.85, 13.06], [2.98, 11.74, 13.8], [0.0, 12.53, 13.81], [0.93, 7.94, 13.9], [5.03, 7.94, 13.9], [0.0, 9.47, 14.13], [0.0, 6.67, 14.75], [1.47, 9.09, 15.14], [4.48, 9.09, 15.14], [2.98, 9.96, 15.18], [4.47, 11.52, 15.35], [1.49, 11.52, 15.35], [0.0, 13.08, 15.52], [4.48, 7.36, 15.57], [1.47, 7.36, 15.57], [0.0, 9.78, 15.95], [0.0, 6.98, 16.57], [5.03, 8.51, 16.81], [0.93, 8.51, 16.81], [2.98, 10.51, 16.89], [0.0, 11.3, 16.9], [2.98, 12.2, 17.64], [4.45, 11.13, 17.76], [1.51, 11.13, 17.76], [2.98, 6.84, 17.82], [2.05, 9.37, 17.91], [3.9, 9.37, 17.91], [3.9, 12.04, 19.18], [2.05, 12.04, 19.18], [0.0, 7.98, 19.28], [1.51, 10.29, 19.33], [4.45, 10.29, 19.33], [2.98, 9.22, 19.45], [0.0, 10.09, 20.2], [2.97, 10.91, 20.2], [0.92, 12.92, 20.27], [5.02, 12.92, 20.28], [2.98, 7.87, 20.52], [5.94, 11.64, 21.13], [4.43, 7.48, 21.54], [1.51, 7.47, 21.51], [0.0, 8.33, 21.55], [1.47, 9.94, 21.81], [4.42, 9.91, 21.73], [2.96, 11.5, 21.89], [4.49, 12.35, 21.94], [1.45, 12.34, 21.93], [2.96, 8.16, 22.35], [5.95, 11.95, 22.97], [2.04, 6.87, 23.15], [3.85, 6.9, 23.19], [5.89, 8.91, 23.3], [2.95, 9.67, 23.42], [5.88, 10.51, 23.88], [1.37, 9.47, 24.2], [4.52, 9.57, 24.05], [3.25, 11.99, 24.07], [5.03, 7.71, 24.2], [0.84, 7.68, 24.08], [0.3, 1.49, 49.48], [1.31, 13.04, 47.83], [0.3, 1.49, 46.2], [1.34, 13.04, 42.86], [0.34, 1.5, 41.21], [1.35, 13.04, 39.57], [0.33, 1.5, 36.35], [1.34, 13.04, 34.71], [0.33, 1.49, 33.07], [1.38, 13.04, 29.77], [0.41, 1.49, 28.09], [1.42, 13.02, 26.5], [0.3, 4.79, 49.48], [1.31, 3.14, 47.83], [0.3, 4.79, 46.2], [1.34, 3.15, 42.86], [0.34, 4.79, 41.21], [1.35, 3.15, 39.57], [0.33, 4.79, 36.35], [1.34, 3.14, 34.71], [0.33, 4.79, 33.07], [1.45, 3.12, 29.75], [0.47, 4.79, 28.13], [1.46, 3.12, 26.44], [3.28, 3.14, 49.48], [4.28, 1.49, 47.83], [3.28, 3.14, 46.2], [4.32, 1.5, 42.86], [3.32, 3.15, 41.21], [4.32, 1.5, 39.57], [3.31, 3.14, 36.35], [4.32, 1.5, 34.71], [3.31, 3.14, 33.07], [4.41, 1.52, 29.76], [3.41, 3.14, 28.09], [4.36, 1.48, 26.42], [0.3, 8.09, 49.48], [1.31, 6.44, 47.83], [0.3, 8.09, 46.2], [1.34, 6.44, 42.86], [0.34, 8.09, 41.21], [1.35, 6.44, 39.57], [0.33, 8.09, 36.35], [1.34, 6.44, 34.71], [0.33, 8.09, 33.07], [1.44, 6.45, 29.78], [0.44, 8.09, 28.13], [1.47, 6.45, 26.52], [3.28, 6.44, 49.48], [4.28, 4.79, 47.83], [3.28, 6.44, 46.2], [4.32, 4.79, 42.86], [3.32, 6.44, 41.21], [4.32, 4.8, 39.57], [3.31, 6.44, 36.35], [4.32, 4.79, 34.71], [3.31, 6.44, 33.07], [4.42, 4.79, 29.76], [3.42, 6.47, 28.14], [4.45, 4.84, 26.54], [0.3, 11.39, 49.48], [1.31, 9.74, 47.83], [0.3, 11.39, 46.2], [1.34, 9.74, 42.86], [0.34, 11.39, 41.21], [1.35, 9.74, 39.57], [0.33, 11.39, 36.35], [1.34, 9.74, 34.71], [0.33, 11.39, 33.07], [1.43, 9.74, 29.77], [0.41, 11.38, 28.12], [1.4, 9.72, 26.45], [3.28, 9.74, 49.48], [4.28, 8.09, 47.83], [3.28, 9.74, 46.2], [4.32, 8.09, 42.86], [3.32, 9.74, 41.21], [4.32, 8.09, 39.57], [3.31, 9.74, 36.35], [4.32, 8.09, 34.71], [3.31, 9.74, 33.07], [4.42, 8.11, 29.77], [3.38, 9.72, 28.11], [4.45, 8.09, 26.45], [3.28, 13.04, 49.48], [4.28, 11.39, 47.83], [3.28, 13.03, 46.2], [4.32, 11.39, 42.86], [3.32, 13.04, 41.21], [4.32, 11.39, 39.57], [3.31, 13.04, 36.35], [4.32, 11.39, 34.71], [3.31, 13.04, 33.07], [4.38, 11.39, 29.76], [3.36, 13.07, 28.15], [4.36, 11.43, 26.54]], "relaxed_positions_A": [[3.83, 2.18, 6.52], [2.13, 2.18, 6.53], [3.0, 4.42, 6.67], [1.6, 0.4, 6.57], [4.36, 0.41, 6.58], [5.95, 5.99, 6.82], [0.0, 0.29, 7.11], [2.98, 1.0, 7.45], [0.91, 2.99, 7.5], [5.04, 2.99, 7.5], [0.0, 4.53, 7.74], [5.95, 1.72, 8.32], [1.45, 4.09, 8.78], [4.51, 4.1, 8.78], [2.98, 4.87, 8.92], [4.44, 6.51, 8.87], [1.51, 6.5, 8.87], [2.98, 1.47, 9.22], [4.49, 2.37, 9.17], [1.47, 2.37, 9.17], [0.0, 4.81, 9.59], [0.0, 1.98, 10.16], [5.04, 3.52, 10.44], [0.92, 3.52, 10.43], [2.98, 5.56, 10.52], [5.95, 6.39, 10.48], [0.0, 0.64, 11.25], [4.45, 6.16, 11.37], [1.51, 6.16, 11.37], [2.98, 1.88, 11.43], [2.05, 4.41, 11.52], [3.9, 4.41, 11.52], [0.93, 0.48, 12.79], [5.03, 0.48, 12.79], [0.0, 3.01, 12.89], [1.51, 5.32, 12.94], [4.45, 5.32, 12.94], [2.98, 4.25, 13.06], [0.0, 5.15, 13.8], [2.98, 5.94, 13.81], [3.9, 1.35, 13.9], [2.05, 1.35, 13.9], [2.98, 2.88, 14.13], [2.98, 0.07, 14.75], [4.45, 2.5, 15.14], [1.51, 2.5, 15.14], [0.0, 3.37, 15.18], [1.49, 4.93, 15.35], [4.47, 4.93, 15.35], [2.98, 6.49, 15.52], [1.51, 0.77, 15.57], [4.45, 0.77, 15.57], [2.98, 3.19, 15.95], [2.98, 0.38, 16.57], [2.05, 1.92, 16.81], [3.9, 1.92, 16.81], [0.0, 3.92, 16.89], [2.98, 4.71, 16.9], [0.0, 5.6, 17.64], [1.47, 4.53, 17.76], [4.48, 4.53, 17.76], [0.0, 0.25, 17.82], [5.03, 2.78, 17.91], [0.93, 2.78, 17.91], [0.93, 5.45, 19.18], [5.03, 5.45, 19.18], [2.98, 1.38, 19.28], [4.48, 3.69, 19.33], [1.47, 3.69, 19.33], [0.0, 2.62, 19.45], [2.97, 3.51, 20.22], [0.0, 4.29, 20.19], [3.91, 6.34, 20.28], [2.05, 6.33, 20.28], [5.96, 1.27, 20.53], [2.98, 5.05, 21.12], [1.47, 0.87, 21.53], [4.5, 0.88, 21.56], [2.98, 1.73, 21.59], [4.51, 3.31, 21.76], [1.51, 3.35, 21.86], [0.0, 4.93, 21.83], [1.51, 5.74, 21.92], [4.42, 5.75, 21.93], [0.03, 1.54, 22.37], [2.96, 5.33, 22.95], [5.08, 0.27, 23.2], [0.94, 0.26, 23.18], [3.03, 2.26, 23.42], [0.03, 2.97, 23.5], [3.05, 3.91, 23.94], [4.41, 2.98, 24.12], [1.59, 2.83, 24.26], [5.61, 5.27, 24.06], [2.13, 0.99, 24.19], [3.85, 0.99, 24.2], [0.85, 8.77, 6.52], [5.11, 8.77, 6.53], [0.02, 11.01, 6.67], [4.58, 7.0, 6.57], [1.38, 7.01, 6.58], [2.98, 12.58, 6.82], [2.98, 6.88, 7.11], [0.0, 7.6, 7.45], [3.89, 9.58, 7.5], [2.07, 9.58, 7.5], [2.98, 11.12, 7.74], [2.98, 8.31, 8.32], [4.43, 10.69, 8.78], [1.53, 10.69, 8.78], [0.0, 11.46, 8.92], [1.46, 13.1, 8.87], [4.49, 13.1, 8.87], [0.0, 8.07, 9.22], [1.51, 8.96, 9.17], [4.44, 8.96, 9.17], [2.98, 11.4, 9.59], [2.98, 8.57, 10.16], [2.06, 10.12, 10.44], [3.9, 10.12, 10.43], [5.95, 12.15, 10.52], [2.98, 12.98, 10.48], [2.98, 7.23, 11.25], [1.47, 12.76, 11.37], [4.48, 12.76, 11.37], [0.0, 8.47, 11.43], [5.03, 11.0, 11.52], [0.93, 11.0, 11.52], [3.9, 7.08, 12.79], [2.05, 7.08, 12.79], [2.98, 9.61, 12.89], [4.48, 11.92, 12.94], [1.47, 11.92, 12.94], [0.0, 10.85, 13.06], [2.98, 11.74, 13.8], [0.0, 12.53, 13.81], [0.93, 7.94, 13.9], [5.03, 7.94, 13.9], [0.0, 9.47, 14.13], [0.0, 6.67, 14.75], [1.47, 9.09, 15.14], [4.48, 9.09, 15.14], [2.98, 9.96, 15.18], [4.47, 11.52, 15.35], [1.49, 11.52, 15.35], [0.0, 13.08, 15.52], [4.48, 7.36, 15.57], [1.47, 7.36, 15.57], [0.0, 9.78, 15.95], [0.0, 6.98, 16.57], [5.03, 8.51, 16.81], [0.93, 8.51, 16.81], [2.98, 10.51, 16.89], [0.0, 11.3, 16.9], [2.98, 12.2, 17.64], [4.45, 11.13, 17.76], [1.51, 11.13, 17.76], [2.98, 6.84, 17.82], [2.05, 9.37, 17.91], [3.9, 9.37, 17.91], [3.9, 12.04, 19.18], [2.05, 12.04, 19.18], [0.0, 7.98, 19.28], [1.51, 10.29, 19.33], [4.45, 10.29, 19.33], [2.98, 9.22, 19.45], [0.0, 10.1, 20.22], [2.97, 10.89, 20.19], [0.92, 12.92, 20.27], [5.03, 12.93, 20.28], [2.97, 7.87, 20.53], [5.96, 11.64, 21.12], [4.43, 7.48, 21.56], [1.5, 7.47, 21.53], [0.0, 8.33, 21.59], [1.47, 9.95, 21.87], [4.42, 9.9, 21.77], [2.98, 11.53, 21.83], [4.51, 12.34, 21.93], [1.46, 12.34, 21.93], [2.95, 8.13, 22.38], [5.97, 11.92, 22.95], [2.03, 6.85, 23.18], [3.85, 6.86, 23.2], [5.9, 8.85, 23.42], [2.94, 9.55, 23.51], [5.87, 10.49, 23.93], [1.39, 9.39, 24.26], [4.52, 9.57, 24.12], [3.34, 11.86, 24.06], [5.08, 7.58, 24.22], [0.84, 7.58, 24.19], [0.37, 1.56, 49.45], [1.37, 13.1, 47.81], [0.37, 1.56, 46.17], [1.41, 13.1, 42.84], [0.4, 1.56, 41.19], [1.41, 13.1, 39.55], [0.4, 1.56, 36.33], [1.41, 13.1, 34.69], [0.4, 1.56, 33.04], [1.4, 13.1, 29.85], [0.42, 1.54, 28.18], [1.42, 13.11, 26.55], [0.37, 4.86, 49.45], [1.37, 3.21, 47.81], [0.37, 4.86, 46.17], [1.41, 3.21, 42.84], [0.4, 4.86, 41.19], [1.41, 3.21, 39.55], [0.4, 4.86, 36.33], [1.41, 3.21, 34.69], [0.4, 4.86, 33.04], [1.46, 3.19, 29.81], [0.47, 4.86, 28.19], [1.47, 3.16, 26.51], [3.35, 3.21, 49.45], [4.35, 1.56, 47.81], [3.34, 3.21, 46.17], [4.39, 1.56, 42.84], [3.38, 3.21, 41.19], [4.39, 1.56, 39.55], [3.38, 3.21, 36.33], [4.38, 1.56, 34.69], [3.38, 3.21, 33.04], [4.41, 1.58, 29.84], [3.43, 3.2, 28.16], [4.39, 1.54, 26.49], [0.37, 8.15, 49.45], [1.37, 6.51, 47.81], [0.37, 8.15, 46.17], [1.41, 6.51, 42.84], [0.4, 8.16, 41.19], [1.41, 6.51, 39.55], [0.4, 8.16, 36.33], [1.41, 6.51, 34.69], [0.4, 8.15, 33.04], [1.45, 6.51, 29.84], [0.43, 8.15, 28.18], [1.47, 6.52, 26.56], [3.35, 6.51, 49.45], [4.35, 4.86, 47.81], [3.34, 6.5, 46.17], [4.39, 4.86, 42.84], [3.38, 6.51, 41.19], [4.39, 4.86, 39.55], [3.38, 6.51, 36.33], [4.38, 4.86, 34.69], [3.38, 6.51, 33.04], [4.43, 4.86, 29.82], [3.43, 6.55, 28.21], [4.43, 4.9, 26.58], [0.37, 11.45, 49.45], [1.37, 9.8, 47.81], [0.37, 11.45, 46.17], [1.41, 9.81, 42.84], [0.4, 11.45, 41.19], [1.41, 9.81, 39.55], [0.4, 11.45, 36.33], [1.41, 9.8, 34.69], [0.4, 11.45, 33.04], [1.41, 9.8, 29.82], [0.4, 11.45, 28.19], [1.39, 9.77, 26.5], [3.35, 9.8, 49.45], [4.35, 8.15, 47.81], [3.34, 9.8, 46.17], [4.39, 8.16, 42.84], [3.38, 9.81, 41.19], [4.39, 8.16, 39.55], [3.38, 9.8, 36.33], [4.38, 8.16, 34.69], [3.38, 9.8, 33.04], [4.43, 8.18, 29.84], [3.38, 9.79, 28.19], [4.45, 8.16, 26.49], [3.35, 13.1, 49.45], [4.35, 11.45, 47.81], [3.34, 13.1, 46.17], [4.39, 11.45, 42.84], [3.38, 13.1, 41.19], [4.39, 11.46, 39.55], [3.38, 13.1, 36.33], [4.38, 11.45, 34.69], [3.38, 13.1, 33.04], [4.38, 11.46, 29.83], [3.36, 13.15, 28.22], [4.35, 11.49, 26.6]], "largest_force_eV_per_A": 0.05}, "notes_on_the_results": {"warnings": ["The slab of MgB₇ carries a field, by which its levels are put 0.16 eV lower at the interface than in its middle. The values are less sure for that.", "Alone, the slab of MgB₇ has states deep in its gap, as a face that isn't fully reconstructed does. Its bare levels, the dipole and the work may therefore be far from a real surface's, and so may the line-up where the crystals hardly bond.", "The joined cell has next to no gap in r²SCAN, so the offsets depend on how the states there are filled."]}, "run_times": ["structure search with the learned potential PET-MAD and D3 (288 atoms): 527 s on 16 vCPUs (AMD EPYC).", "r²SCAN+rVV10 potentials and edges of a bulk crystal in our DFT code, 2 runs (6 to 32 atoms): 6 to 11 s each on 16 vCPUs (AMD EPYC, Intel Xeon).", "HSE06 band edges of a bulk crystal in our DFT code, 2 runs (6 to 32 atoms): 15 to 22 s each on 16 vCPUs (AMD EPYC, Intel Xeon).", "r²SCAN+rVV10 relaxation of a slab in our DFT code, 3 runs (96 to 288 atoms): 121 to 1,300 s each on 16 vCPUs (AMD EPYC).", "r²SCAN+rVV10 single point of a slab in our DFT code, 3 runs (96 to 288 atoms): 45 to 514 s each on 16 vCPUs (AMD EPYC)."]}